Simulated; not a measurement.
{"reaction": "MoOF4 + SiH(NH2)3 → MoH(OSi(NH2)3)F4", "site": "SiH(NH2)3 stands for a hydride on nitride. The surface is silicon nitride.", "what": "Addition across Mo=O. It breaks Si–H, and makes Mo–H and Si–O.", "about": "In area-selective deposition, unwanted growth often starts at a few sites or flaws of the surface that should stay bare. This is one first reaction at such a site, of a precursor, a fragment of one, an inhibitor, a co-reactant or a by-product. The second reactant is a small molecule that stands for one site of a surface, and its other groups only cap the bonds that would go on into the solid. It's free in the gas, so it lacks the solid's stiffness, crowding and neighbouring sites, and a cap that bends round and binds can set a value or a trend. Each molecule is taken as a monomer, though some dimerise, as many of Al's do. The entropies and rates are those of two free molecules, so they don't give a chance of sticking to a surface. The reaction was listed by rule, so the same pair may react faster in another way, and its molecules may never have been made. A complex may be held by a cap, and needn't be the lowest. Formulas show which atoms were joined at the start, and no multiple bonds.", "method": {"program": "PySCF 2.15.1, in Gaussian basis sets with density fitting. Elements beyond Kr have scalar-relativistic core potentials, and lighter ones no relativity.", "search": "The learned potential OrbMol-v2 searched each molecule's shapes, conformers and spins. It sought the path from random guesses with the bonds half made, and by drawing the free molecules together, and followed each saddle down on both sides. Isomers of one complex are taken to interconvert freely.", "structures": "The lowest few forms of each molecule and the lowest path's saddles were relaxed in ωB97X-D3(BJ), in def2-TZVP with def2-SVP on C and H. So were that path's intermediates, and the reactants' complex and the deepest one where the potential binds them by over 34 kJ/mol, in one whole spin. That functional also gave the harmonic vibrations (by finite differences), the dipoles, the Mayer bond orders and the Hirshfeld charges, whose free atoms are spherical, spin-restricted Hartree–Fock ones.", "energies": "Single points on those structures in def2-TZVPD, with no counterpoise correction. ωB97M-V is the main method, and each molecule has the spin that is lowest in it. Open shells are unrestricted, and so is a singlet saddle, pair's complex or molecule with a partly filled d shell, where ωB97X-D3(BJ) finds that lower. Those states were tested for stability only in that functional, from which the others start. The d⁰ molecules of Cr, Ru and Os were tested too, unless a doubt says otherwise, but are taken as open shells only where all four functionals prefer that by 8 kJ/mol or more, since exact exchange favours it. Other singlet molecules are restricted and untested. r²SCAN has no exact exchange, and usually puts barriers too low. Spin–orbit coupling is left out, but for the levels of free O, OH and halogen atoms, which are from separate first-order PBE0 runs in our DFT code.", "CCSD(T)": "On restricted Hartree–Fock orbitals with a frozen core, in def2-TZVPP, plus MP2's change on going to def2-QZVPP. It isn't extrapolated to a complete basis. Transition metals' outer s and p shells, and the d shells of Ga to Br and In to I, are correlated in these valence bases with no counterpoise correction, which overbinds their saddles and complexes (by up to 26 kJ/mol, or 39%, in a few tests in MP2).", "thermal_terms": "Ideal gases at 1 bar, of rigid rotors with unscaled harmonic vibrations, each in one conformer. The entropy of modes under about 100 cm⁻¹ is damped by Grimme's formula. All the methods share these terms.", "rates": "Transition-state theory from the free reactants over each saddle, with Eckart's tunnelling. That is in series with their meeting, as hard spheres 5 Å across, and with the products' parting, by detailed balance with such a meeting (or for a single product, with its falling apart at kT/h). They're forward rates, in the limit of high pressure, with any complex in a steady state. An error of 10 kJ/mol changes one eightfold at 300 °C. The shared entropies' error can be tenfold too, and isn't in the spread."}, "known_errors": ["Against measurements on small molecules, ωB97M-V missed three of our five marks. Its reaction enthalpies are off by 7 kJ/mol on average (8%) in 27 cases with no transition metal, which passed, and by 20 (24%) in 14 with one, which missed. Its 16 rates of abstraction are off threefold on average, which passed. Its 12 other rates are off twentyfold, and their changes between like cases by 106%, which missed. The worst are its only two of transition metals: Ti(NMe2)4 with NH3 is ten million times too slow, for no known reason, and Fe(CO)4 with H2, which changes spin, 20,000 times too fast. Its 20 activation energies are off by 7 kJ/mol (42%), which missed. In that order CCSD(T), which lacks that Ti case, is off by 6%, 16%, elevenfold, eightfold and 21%. Four more cases have no calculated rate. Nearly all the rates are of silanes and germanes, and none is of Mo, W, Ru, Rh or Ir, nor of an exchange between centres, a silylation, an addition to an oxo or a transfer of O.", "In 47 random cases with a rate, most of them small, a separate search from other random starts gave one over ten times higher in 1 (2%), by 300,000 times, and over ten times lower in 2.", "DFT refines only the potential's lowest saddle for a stage, unless that fails. ", "No site's model was checked against a measurement on a surface. So a small difference between two sites may be chance."], "molecules": {"MoOF4": {"spin": "singlet", "charges_e": ["Mo +1.13"], "dipole_D": 0.24, "symmetry_number": 4}, "SiH(NH2)3": {"spin": "singlet", "reacting_bonds": ["Si–H 1.49 Å, order 0.95"], "charges_e": ["Si +0.42"], "dipole_D": 1.11, "symmetry_number": 1}, "MoH(OSi(NH2)3)F4": {"search": "This form is from a further search, which drew its ligands' loose donor atoms to the metal. It's 32 kJ/mol under the first search's in ωB97M-V, from which the path was sought.", "spin": "singlet", "reacting_bonds": ["Mo–H 1.64 Å, order 0.92", "Si–O 1.66 Å, order 1.07"], "charges_e": ["Mo +0.96", "Si +0.51"], "dipole_D": 6.17, "symmetry_number": 1}}, "the_parted_bond_in_the_product": "Si–H 4.19 Å, order 0.00", "reaction_enthalpy_at_298_K_kJ_mol": {"ωB97M-V": -42.1, "PW6B95-D3(BJ)": -43.6, "PBE0-D3(BJ)": -36.5, "r²SCAN-D4": -42.2, "CCSD(T)": -27.2, "range": "16.4 kJ/mol, 43% of their mean size", "signs": "agree"}, "of_which_zero_point_kJ_mol": 12.5, "reaction_entropy_at_298_K_J_mol_K": -191.2, "ωB97M-V_reaction_free_energy_at_1_bar_kJ_mol": {"100 °C": 29.5, "200 °C": 49.0, "300 °C": 68.3, "400 °C": 87.4}, "paths": [{"whole_spin": "singlet", "tries": 224, "path": "The lowest found. A lower one may exist.", "stages": [{"saddle_between": "the reactants' complex and the product, by descents on the potential, whose saddle is like this one", "imaginary_mode_cm-1": "239i", "enthalpy_over_the_free_reactants_at_298_K_kJ_mol": {"ωB97M-V": 65.0, "PW6B95-D3(BJ)": 45.2, "PBE0-D3(BJ)": 52.1, "r²SCAN-D4": 44.4, "CCSD(T)": 63.9, "range": "20.6 kJ/mol, 38% of their mean size", "signs": "agree"}, "of_which_zero_point_kJ_mol": 12.6, "entropy_at_298_K_J_mol_K": -199.4, "parting": ["Si–H 1.62 Å, order 0.50"], "forming": ["Mo–H 1.86 Å, order 0.46", "Si–O 2.00 Å, order 0.53"], "other_bonds_between_the_two": ["Mo–N 2.27 Å, order 0.53", "Mo–Si 2.65 Å, order 0.32"], "charge_on_the_first_reactants_atoms_e": -0.33, "structure_Å": "Mo 0.00 0.00 0.00; F -1.47 0.92 0.64; F 0.65 0.41 -1.72; F 0.75 1.65 0.47; F -1.40 -0.85 -0.92; O 0.25 -0.98 1.41; N 0.85 -2.00 -0.68; H 0.08 -2.64 -0.58; H 1.22 -2.00 -1.62; Si 1.96 -1.66 0.65; H 1.84 -0.11 0.18; N 3.57 -1.61 0.08; H 4.29 -2.26 0.34; H 3.91 -0.87 -0.52; N 2.08 -2.68 2.00; H 1.32 -2.80 2.65; H 2.96 -3.02 2.33"}]}], "rates": {"°C": [100, 200, 300, 400], "log10_rate_constant_cm3_per_molecule_and_s": {"ωB97M-V": [-26.0, -23.9, -22.5, -21.5], "PW6B95-D3(BJ)": [-23.2, -21.7, -20.7, -20.0], "PBE0-D3(BJ)": [-24.1, -22.5, -21.3, -20.5], "r²SCAN-D4": [-23.1, -21.6, -20.6, -19.9], "CCSD(T)": [-25.8, -23.8, -22.4, -21.5], "range": [2.9, 2.3, 1.9, 1.6]}, "ωB97M-V_log10_chance_per_collision": [-16.4, -14.4, -13.1, -12.1], "ωB97M-V_limited_at_300_°C_by": "a saddle", "ωB97M-V_tunnelling_factor_at_the_highest_saddle": [1.0, 1.0, 1.0, 1.0]}, "doubts": ["Some of these results are doubtful; see the notes after them."], "notes_on_the_results": {"doubts": ["In the product the new group has bent back and binds the metal again (Mo–N 2.29 Å, order 0.53), which lowers its enthalpy and entropy. A surface may not allow that, unless it's by a neighbouring group of the site itself.", "The highest saddle is also held by another of the model's groups (Mo–N 2.27 Å, order 0.53). Unless that is a neighbouring group of the site itself, a surface may not offer it, so the saddle may lie too low."]}, "run_times": ["search over shapes, conformers and spins, with the learned potential OrbMol-v2, 3 runs (6 to 17 atoms): 22 to 131 s each on 4 vCPUs (AMD EPYC).", "ωB97X-D3(BJ) relaxations and vibrations, and single points in four functionals, in PySCF, 2 runs (6 to 11 atoms): 147 to 175 s each on 8 vCPUs (AMD EPYC).", "ωB97X-D3(BJ) relaxations and vibrations, and single points in four functionals, in PySCF, 3 runs (17 atoms): 1,475 to 4,614 s each on 16 vCPUs (AMD EPYC).", "search for a reaction's path, with the learned potential OrbMol-v2, 2 runs (17 atoms): 570 to 582 s each on 16 vCPUs (AMD EPYC).", "ωB97X-D3(BJ) saddle search and vibrations, and single points in four functionals, in PySCF (17 atoms): 1,146 s on 16 vCPUs (AMD EPYC).", "ωB97X-D3(BJ) relaxation of a complex, its vibrations, and single points in four functionals, in PySCF (17 atoms): 1,292 s on 16 vCPUs (AMD EPYC).", "CCSD(T) in a triple-zeta basis, and MP2 in that and a quadruple-zeta one, in PySCF, 2 runs (17 atoms): 7,303 to 8,232 s each on 32 vCPUs (AMD EPYC, Intel Xeon).", "CCSD(T) in a triple-zeta basis, and MP2 in that and a quadruple-zeta one, in PySCF, 2 runs (6 to 11 atoms): 273 to 485 s each on 8 vCPUs (AMD EPYC).", "search for forms with a further donor on the metal, with the learned potential OrbMol-v2 (17 atoms): 43 s on 8 vCPUs (Intel Xeon).", "search for forms with the ligands in other places, with the learned potential OrbMol-v2 (17 atoms): 47 s on 4 vCPUs (Intel Xeon)."]}